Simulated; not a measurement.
{"series": "Adsorption of compounds of Zr on bare monoclinic HfO₂(001)", "what_changes": "the ligands", "about": "These values are gathered from the members' own records, and the series may have further members that aren't given here. A pair of members is compared in the methods that have both. The methods disagree on it if two put it in opposite orders, each by more than any stated margin, and it's otherwise too close to tell if one is within that margin. Signs are counted likewise. A percentage is null where the mean size is within the margin. Agreement between methods doesn't show that they're right.", "quantities": [{"quantity": "adsorption energy, in eV", "methods_and_checks": ["Plane-wave PAW DFT, with one adsorbate in a periodic slab's cell. A learned potential proposed the poses, r²SCAN+rVV10 relaxed the best, and the other functionals took its lowest structure, which they relaxed again on metals and left as it was elsewhere, so another form may be lower in them. Each value is for the lowest structure found in which the adsorbate stays whole, counted from the clean slab and the free adsorbate, and is negative for binding. A member that reacted in every start, or in effect in its lowest structure, is missing. Reactions weren't searched for and no barrier was calculated, so a member with no remark on a lower product may be only metastable too. Members can also differ in their cell, as each one's coverage shows, and unlike surfaces in their slab's thickness and in how fully they're ended."], "members": [{"member": "ZrCl4", "note": "0.9 per nm²; Zr bonded to the surface's O at 2.00 Å, with 1 Zr–Cl bond much stretched, with 2 Hf–O bonds of the slab opened; counted from a metastable form of the clean slab; its class is unchecked against measurements; its own record has a doubt", "r²SCAN+rVV10": -4.4, "rev-vdW-DF2": -3.67, "RPBE-D3": -3.06, "HSE06-D3": -4.71, "ωB97M-V": -4.65}, {"member": "Zr(NMe2)4", "note": "0.9 per nm²; N bonded to the surface's Hf at 2.14 Å, with 1 Zr–N bond much stretched; counted from another form of the clean slab, 0.36 eV below its first in r²SCAN+rVV10; its class is unchecked against measurements; its own record has a doubt", "r²SCAN+rVV10": -5.15, "rev-vdW-DF2": -4.43, "RPBE-D3": -4.32, "HSE06-D3": -5.26, "ωB97M-V": -5.56}, {"member": "ZrCp(NMe2)3", "note": "0.9 per nm²; N bonded to the surface's Hf at 2.17 Å, with 1 Zr–N bond much stretched, with 1 Hf–O bond of the slab opened; counted from a metastable form of the clean slab; its class is unchecked against measurements; its own record has a doubt", "r²SCAN+rVV10": -4.27, "rev-vdW-DF2": -3.45, "RPBE-D3": -3.2, "HSE06-D3": -4.45, "ωB97M-V": -4.63}], "agreement": {"margin": 0.05, "all methods": {"on_each_member's_sign": {"agree": 3, "disagree": 0}, "on_each_pair's_order": {"agree": 2, "disagree": 1}}, "rev-vdW-DF2 against r²SCAN+rVV10": {"on_each_member's_sign": {"agree": 3, "disagree": 0}, "on_each_pair's_order": {"agree": 3, "disagree": 0}, "mean_difference": 0.757, "mean_absolute_difference_as_percent_of_the_mean_size": 16.4, "mean_absolute_difference_in_changes_between_members_as_percent_of_their_mean_size": 11.4}, "RPBE-D3 against r²SCAN+rVV10": {"on_each_member's_sign": {"agree": 3, "disagree": 0}, "on_each_pair's_order": {"agree": 2, "disagree": 1}, "mean_difference": 1.08, "mean_absolute_difference_as_percent_of_the_mean_size": 23.4, "mean_absolute_difference_in_changes_between_members_as_percent_of_their_mean_size": 58.0}, "HSE06-D3 against r²SCAN+rVV10": {"on_each_member's_sign": {"agree": 3, "disagree": 0}, "on_each_pair's_order": {"agree": 3, "disagree": 0}, "mean_difference": -0.2, "mean_absolute_difference_as_percent_of_the_mean_size": 4.3, "mean_absolute_difference_in_changes_between_members_as_percent_of_their_mean_size": 22.7}, "ωB97M-V against r²SCAN+rVV10": {"on_each_member's_sign": {"agree": 3, "disagree": 0}, "on_each_pair's_order": {"agree": 2, "disagree": 0, "too_close_to_tell": 1}, "mean_difference": -0.34, "mean_absolute_difference_as_percent_of_the_mean_size": 7.4, "mean_absolute_difference_in_changes_between_members_as_percent_of_their_mean_size": 18.2}}}]}